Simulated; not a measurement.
{"formula": "Sr6Ta2O11", "space_group": "P1", "property": "surface energy and band edges", "of": {"face": "(1 1 1)", "terminations": ["Sr (out of SrO), with Sr (out of SrO) at 0.19 Å, O (out of TaO3) at 0.43 Å, O (out of SrO) at 0.55 Å and O at 1.25 Å beneath it as cut", "SrO, with Sr (out of SrO) at 0.43 Å, TaO2 (out of TaO3) at 0.62 Å, O (out of SrO) at 0.85 Å, O (out of SrO) at 1.10 Å and O at 1.32 Å beneath it as cut"]}, "method": {"name": "r²SCAN on a slab", "program": "dft"}, "notes": ["The cut isn't flat, but goes round some atoms.", "The cut breaks 20.1 Sr–O (2.39 to 2.78 Å) and 0.9 Ta–O (1.99 Å) bonds per nm², for the two new faces together.", "The slab's two sides differ, so its energy and stress are their means, and any pair of numbers is in the order of the terminations.", "The slab is bare and stoichiometric. A learned potential (PET-OMat) chose its cut.", "The values leave out spin–orbit coupling.", "The remaining notes are on the crystal's structure and ground state.", "In a wide-gap oxide of Ti, V, Nb, Ta, Mo or W, the gap in r²SCAN is typically 0 to 15% below the measured edge of absorption, by our tests."], "caution": "Some of these results are doubtful; see the notes after them.", "values": {"mean_surface_energy_J_per_m2": null, "ionisation_energy_eV": null, "electron_affinity_eV": null}, "structure": {"cell": {"a": 5.954, "b": 5.966, "c": 19.298, "alpha": 81.73, "beta": 82.44, "gamma": 60.07}, "sites": [["Sr", "1a", 0, 0, 0], ["Sr", "1a", 0.0256, 0.0806, 0.8167], ["Sr", "1a", 0.1771, 0.2619, 0.4031], ["Sr", "1a", 0.227, 0.3584, 0.2198], ["Sr", "1a", 0.3083, 0.3153, 0.031], ["Sr", "1a", 0.3883, 0.4431, 0.6894], ["Sr", "1a", 0.4731, 0.588, 0.5004], ["Sr", "1a", 0.5251, 0.634, 0.318], ["Sr", "1a", 0.6629, 0.7177, 0.9021], ["Sr", "1a", 0.6915, 0.7953, 0.7196], ["Sr", "1a", 0.8275, 0.8898, 0.53], ["Sr", "1a", 0.8763, 0.0434, 0.1891], ["Ta", "1a", 0.0281, 0.2448, 0.6099], ["Ta", "1a", 0.3413, 0.3997, 0.8602], ["Ta", "1a", 0.6735, 0.6795, 0.1099], ["Ta", "1a", 0.8482, 0.9567, 0.3596], ["O", "1a", 0.004, 0.6796, 0.1099], ["O", "1a", 0.0535, 0.5185, 0.796], ["O", "1a", 0.0815, 0.0699, 0.2971], ["O", "1a", 0.0965, 0.6712, 0.9241], ["O", "1a", 0.1481, 0.7036, 0.4169], ["O", "1a", 0.1602, 0.061, 0.5296], ["O", "1a", 0.1858, 0.4721, 0.5815], ["O", "1a", 0.2167, 0.1076, 0.6906], ["O", "1a", 0.2324, 0.1551, 0.9129], ["O", "1a", 0.4445, 0.6447, 0.8031], ["O", "1a", 0.4839, 0.8052, 0.0295], ["O", "1a", 0.5164, 0.0378, 0.1381], ["O", "1a", 0.5402, 0.5542, 0.1903], ["O", "1a", 0.5434, 0.2004, 0.3057], ["O", "1a", 0.5893, 0.1205, 0.7991], ["O", "1a", 0.6265, 0.2902, 0.925], ["O", "1a", 0.6256, 0.8415, 0.4226], ["O", "1a", 0.6985, 0.5753, 0.6103], ["O", "1a", 0.7523, 0.239, 0.4221], ["O", "1a", 0.8009, 0.0872, 0.6374], ["O", "1a", 0.8986, 0.3212, 0.0817], ["O", "1a", 0.9287, 0.6892, 0.2947]], "relaxed_in": "r²SCAN", "starting_structure": "a guess, made by putting other elements into another crystal's structure, and relaxing or resizing it with learned potentials", "slab": {"atoms": 114, "thickness_A": 15.4, "surface_cell": {"a": 5.97, "b": 19.36, "gamma": 98.2}}}, "ground_state": {"method": "r²SCAN", "program": "dft", "energy_above_hull_meV_per_atom": 0, "magnetic_order": "none"}, "notes_on_the_results": {"notes": ["As cut, the slab has an electric field inside, from a polar cut or from charge that passes between its sides, and it wasn't relaxed. Another termination of this face needn't have one. Such a field tilts a slab's levels, and makes its energy depend on its thickness. So its figures are unreliable, and none is given as a value."], "on_the_method": {"known_error": "None applies, since it gives no value."}}, "run_times": {"this_property": ["The learned potential PET-OMat, first guess at the structure, which DFT may not use (38 atoms): 19 s on 4 vCPUs (AMD EPYC).", "The learned potential PET-OMat, screening and relaxations of candidate slabs, 7 runs: from 2.2 min (at most 128 atoms, 1 face) to 11 min (at most 128 atoms, 16 faces) on 16 vCPUs, summing to 37 min.", "r²SCAN single point, 32 runs: from 14 s (38 atoms, 40 k-points) to 8.6 min (38 atoms, 480 k-points) on 16 vCPUs, summing to 1.8 h.", "r²SCAN single point, 2 runs (190 atoms, 30 k-points, cell with vacuum): 12 to 14 min each on 32 vCPUs (Intel Xeon).", "r²SCAN single point with band energies, 2 runs (38 atoms, 16 k-points, bands at 1 k-point): 7 to 19 s each on 16 vCPUs.", "HSE06 single point with band energies (38 atoms, 16 k-points, bands at 3 k-points): 2.5 min on 32 vCPUs (Intel Xeon).", "Together these used 54 vCPU-hours.", "These runs were for 11 cuts of its faces together."]}}